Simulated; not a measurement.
{"series": "N replaced by O (1/8 for each (1×1) cell), on bare (100) faces of the class: metallic nitride", "what_changes": "the material, and with it the slab's cell and thickness", "about": "These values are gathered from the members' own records, and the series may have further members that aren't given here. A pair of members is compared in the methods that have both. The methods disagree on it if two put it in opposite orders, each by more than any stated margin, and it's otherwise too close to tell if one is within that margin. Signs are counted likewise. A percentage is null where the mean size is within the margin. Agreement between methods doesn't show that they're right.", "quantities": [{"quantity": "the mean energy of N(surface) + H₂O(g) + 1/2 H₂(g) → O(surface) + NH₃(g), in eV", "methods_and_checks": [{"for": ["bare HfN(100), at 1.2 per nm²", "bare NbN(100), at 1.3 per nm²", "bare TiN(100), at 1.4 per nm²", "bare VN(100), at 1.5 per nm²", "bare ZrN(100), at 1.2 per nm²"], "about": "r²SCAN+rVV10, on the lowest structures that a search on learned potentials and DFT's relaxations found. A mean or a change counts from the starting surface. RPBE and rev-vdW-DF2 are single points on the r²SCAN+rVV10 structures and lattice, and of those only rev-vdW-DF2 has dispersion. The cell keeps the untreated lattice, so a modified layer can be strained. Energies have no zero-point, thermal or spin–orbit terms, and none is a barrier. These values haven't been checked against measurements."}, {"for": ["bare cubic TaN(100), at 1.3 per nm²"], "about": "r²SCAN+rVV10, on the lowest structures that a search on learned potentials and DFT's relaxations found. A mean or a change counts from the starting surface. RPBE and rev-vdW-DF2 are single points on the r²SCAN+rVV10 structures and lattice, and of those only rev-vdW-DF2 has dispersion. The cell keeps the untreated lattice, so a modified layer can be strained. Energies have no zero-point, thermal or spin–orbit terms, and none is a barrier. These values haven't been checked against measurements. "}], "members": [{"member": "bare HfN(100), at 1.2 per nm²", "note": "The added atoms lie on the surface, and break none of its back bonds.", "r²SCAN+rVV10": 0.04, "RPBE": 0.11, "rev-vdW-DF2": 0.02}, {"member": "bare NbN(100), at 1.3 per nm²", "note": "Back bonds broken in the cell, besides those of the atoms that were exchanged: 1. Added atoms that lie beneath a neighbour: 0. A structure with no broken back bond, and no added atom beneath a neighbour, is within 0.01 eV for each added atom, which is too near to rank.", "r²SCAN+rVV10": -0.27, "RPBE": -0.57, "rev-vdW-DF2": 0.12}, {"member": "bare TiN(100), at 1.4 per nm²", "note": "The added atoms lie on the surface, and break none of its back bonds.", "r²SCAN+rVV10": -0.59, "RPBE": -0.53, "rev-vdW-DF2": -0.57}, {"member": "bare VN(100), at 1.5 per nm²", "note": "The added atoms lie on the surface, and break none of its back bonds. Its own record lists a doubt.", "r²SCAN+rVV10": -0.89, "RPBE": -0.66, "rev-vdW-DF2": -0.67}, {"member": "bare ZrN(100), at 1.2 per nm²", "note": "The added atoms lie on the surface, and break none of its back bonds.", "r²SCAN+rVV10": -0.38, "RPBE": -0.32, "rev-vdW-DF2": -0.37}, {"member": "bare cubic TaN(100), at 1.3 per nm²", "note": "Back bonds broken in the cell, besides those of the atoms that were exchanged: 1. Added atoms that lie beneath a neighbour: 0. Its own record lists a doubt.", "r²SCAN+rVV10": -1.33, "RPBE": -1.51, "rev-vdW-DF2": -0.86}], "agreement": {"margin": 0.03, "all methods": {"on_each_member's_sign": {"agree": 4, "disagree": 1, "too_close_to_tell": 1}, "on_each_pair's_order": {"agree": 12, "disagree": 3}}, "RPBE against r²SCAN+rVV10": {"on_each_member's_sign": {"agree": 6, "disagree": 0}, "on_each_pair's_order": {"agree": 13, "disagree": 2}, "mean_difference": -0.01, "mean_absolute_difference_as_percent_of_the_mean_size": 25.7, "mean_absolute_difference_in_changes_between_members_as_percent_of_their_mean_size": 38.1}, "rev-vdW-DF2 against r²SCAN+rVV10": {"on_each_member's_sign": {"agree": 4, "disagree": 1, "too_close_to_tell": 1}, "on_each_pair's_order": {"agree": 14, "disagree": 1}, "mean_difference": 0.182, "mean_absolute_difference_as_percent_of_the_mean_size": 32.3, "mean_absolute_difference_in_changes_between_members_as_percent_of_their_mean_size": 42.5}}}, {"quantity": "the change of the work function, in eV", "methods_and_checks": [{"for": ["bare HfN(100), at 1.2 per nm²", "bare TiN(100), at 1.4 per nm²", "bare VN(100), at 1.5 per nm²", "bare ZrN(100), at 1.2 per nm²"], "about": "r²SCAN+rVV10, on the lowest structures that a search on learned potentials and DFT's relaxations found. A mean or a change counts from the starting surface. RPBE and rev-vdW-DF2 are single points on the r²SCAN+rVV10 structures and lattice, and of those only rev-vdW-DF2 has dispersion. The cell keeps the untreated lattice, so a modified layer can be strained. Energies have no zero-point, thermal or spin–orbit terms, and none is a barrier. These values haven't been checked against measurements."}, {"for": ["bare NbN(100), at 1.3 per nm²"], "about": "r²SCAN+rVV10, on the lowest structures that a search on learned potentials and DFT's relaxations found. A mean or a change counts from the starting surface. RPBE and rev-vdW-DF2 are single points on the r²SCAN+rVV10 structures and lattice, and of those only rev-vdW-DF2 has dispersion. The cell keeps the untreated lattice, so a modified layer can be strained. Energies have no zero-point, thermal or spin–orbit terms, and none is a barrier. These values haven't been checked against measurements. A rebuilt layer's shift of levels depends on the structure that its search ended in, which all the methods share. In 76 such layers a second search moved it by a mean 22% (0.24 eV) in r²SCAN+rVV10, and by up to 2 eV, with a change of sign. It moved 78 plain overlayers' shifts by a mean 4%, and seven of those by 0.05 to 0.5 eV."}, {"for": ["bare cubic TaN(100), at 1.3 per nm²"], "about": "r²SCAN+rVV10, on the lowest structures that a search on learned potentials and DFT's relaxations found. A mean or a change counts from the starting surface. RPBE and rev-vdW-DF2 are single points on the r²SCAN+rVV10 structures and lattice, and of those only rev-vdW-DF2 has dispersion. The cell keeps the untreated lattice, so a modified layer can be strained. Energies have no zero-point, thermal or spin–orbit terms, and none is a barrier. These values haven't been checked against measurements. A rebuilt layer's shift of levels depends on the structure that its search ended in, which all the methods share. In 76 such layers a second search moved it by a mean 22% (0.24 eV) in r²SCAN+rVV10, and by up to 2 eV, with a change of sign. It moved 78 plain overlayers' shifts by a mean 4%, and seven of those by 0.05 to 0.5 eV."}], "members": [{"member": "bare HfN(100), at 1.2 per nm²", "r²SCAN+rVV10": 0.14, "RPBE": 0.09, "rev-vdW-DF2": 0.08}, {"member": "bare NbN(100), at 1.3 per nm²", "r²SCAN+rVV10": 0.72, "RPBE": 0.72, "rev-vdW-DF2": 0.67}, {"member": "bare TiN(100), at 1.4 per nm²", "r²SCAN+rVV10": -0.1, "RPBE": -0.09, "rev-vdW-DF2": -0.07}, {"member": "bare VN(100), at 1.5 per nm²", "note": "Its own record lists a doubt.", "r²SCAN+rVV10": -0.13, "RPBE": -0.11, "rev-vdW-DF2": -0.1}, {"member": "bare ZrN(100), at 1.2 per nm²", "r²SCAN+rVV10": 0.04, "RPBE": -0.01, "rev-vdW-DF2": 0.01}, {"member": "bare cubic TaN(100), at 1.3 per nm²", "note": "Its own record lists a doubt.", "r²SCAN+rVV10": 0.82, "RPBE": 0.81, "rev-vdW-DF2": 0.76}], "agreement": {"margin": 0.03, "all methods": {"on_each_member's_sign": {"agree": 5, "disagree": 0, "too_close_to_tell": 1}, "on_each_pair's_order": {"agree": 14, "disagree": 0, "too_close_to_tell": 1}}, "RPBE against r²SCAN+rVV10": {"on_each_member's_sign": {"agree": 5, "disagree": 0, "too_close_to_tell": 1}, "on_each_pair's_order": {"agree": 14, "disagree": 0, "too_close_to_tell": 1}, "mean_difference": -0.0133, "mean_absolute_difference_as_percent_of_the_mean_size": 7.2, "mean_absolute_difference_in_changes_between_members_as_percent_of_their_mean_size": 7.4}, "rev-vdW-DF2 against r²SCAN+rVV10": {"on_each_member's_sign": {"agree": 5, "disagree": 0, "too_close_to_tell": 1}, "on_each_pair's_order": {"agree": 14, "disagree": 0, "too_close_to_tell": 1}, "mean_difference": -0.0233, "mean_absolute_difference_as_percent_of_the_mean_size": 13.3, "mean_absolute_difference_in_changes_between_members_as_percent_of_their_mean_size": 10.1}}}]}